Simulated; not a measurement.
{"reaction": "WOF4 + HCOOH → WO(HCOO)F3 + HF", "what": "Protolysis in the gas: the HCOO of HCOOH takes the place of F on W, and that leaves with its H.", "abbreviations": {"HCOO": "formate"}, "about": "One reaction of two uncharged molecules in the gas. The first is a precursor for atomic layer or chemical vapour deposition, a fragment of one or the product of its earlier exchanges, and the other a co-reactant, etchant, by-product or radical that it may meet. Such reactions run where doses overlap, and are only analogues of those on a surface. The reaction was listed by rule, so the same pair may react faster in another way, and its molecules may never have been made. Each is taken as a monomer, though some, such as BH3 and many of Al's, dimerise. Formulas show which atoms are joined, and no multiple bonds.", "method": {"program": "PySCF 2.15.1, in Gaussian basis sets with density fitting. Elements beyond Kr have scalar-relativistic core potentials, and lighter ones no relativity.", "search": "The learned potential OrbMol-v2 searched each molecule's shapes, conformers and spins. It sought the path from random guesses with the bonds half made, and by drawing the free molecules together, and followed each saddle down on both sides. Isomers of one complex are taken to interconvert freely.", "structures": "The lowest few forms of each molecule and the lowest path's saddles were relaxed in ωB97X-D3(BJ), in def2-TZVP with def2-SVP on C and H. So were that path's intermediates, and the reactants' complex and the deepest one where the potential binds them by over 34 kJ/mol, in one whole spin. That functional also gave the harmonic vibrations (by finite differences), the dipoles, the Mayer bond orders and the Hirshfeld charges, whose free atoms are spherical, spin-restricted Hartree–Fock ones.", "energies": "Single points on those structures in def2-TZVPD, with no counterpoise correction. ωB97M-V is the main method, and each molecule has the spin that is lowest in it. Open shells are unrestricted, and so is a singlet saddle, pair's complex or molecule with a partly filled d shell, where ωB97X-D3(BJ) finds that lower. Those states were tested for stability only in that functional, from which the others start. The d⁰ molecules of Cr, Ru and Os were tested too, unless a doubt says otherwise, but are taken as open shells only where all four functionals prefer that by 8 kJ/mol or more, since exact exchange favours it. Other singlet molecules are restricted and untested. r²SCAN has no exact exchange, and usually puts barriers too low. Spin–orbit coupling is left out, but for the levels of free O, OH and halogen atoms, which are from separate first-order PBE0 runs in our DFT code.", "CCSD(T)": "On restricted Hartree–Fock orbitals with a frozen core, in def2-TZVPP, plus MP2's change on going to def2-QZVPP. It isn't extrapolated to a complete basis. Transition metals' outer s and p shells, and the d shells of Ga to Br and In to I, are correlated in these valence bases with no counterpoise correction, which overbinds their saddles and complexes (by up to 26 kJ/mol, or 39%, in a few tests in MP2).", "thermal_terms": "Ideal gases at 1 bar, of rigid rotors with unscaled harmonic vibrations, each in one conformer. The entropy of modes under about 100 cm⁻¹ is damped by Grimme's formula. All the methods share these terms.", "rates": "Transition-state theory from the free reactants over each saddle, with Eckart's tunnelling. That is in series with their meeting, as hard spheres 5 Å across, and with the products' parting, by detailed balance with such a meeting (or for a single product, with its falling apart at kT/h). They're forward rates, in the limit of high pressure, with any complex in a steady state. An error of 10 kJ/mol changes one eightfold at 300 °C. The shared entropies' error can be tenfold too, and isn't in the spread."}, "known_errors": ["Against measurements on small molecules, ωB97M-V missed three of our five marks. Its reaction enthalpies are off by 7 kJ/mol on average (8%) in 27 cases with no transition metal, which passed, and by 20 (24%) in 14 with one, which missed. Its 16 rates of abstraction are off threefold on average, which passed. Its 12 other rates are off twentyfold, and their changes between like cases by 106%, which missed. The worst are its only two of transition metals: Ti(NMe2)4 with NH3 is ten million times too slow, for no known reason, and Fe(CO)4 with H2, which changes spin, 20,000 times too fast. Its 20 activation energies are off by 7 kJ/mol (42%), which missed. In that order CCSD(T), which lacks that Ti case, is off by 6%, 16%, elevenfold, eightfold and 21%. Four more cases have no calculated rate. Nearly all the rates are of silanes and germanes, and none is of Mo, W, Ru, Rh or Ir, nor of an exchange between centres, a silylation, an addition to an oxo or a transfer of O.", "In 47 random cases with a rate, most of them small, a separate search from other random starts gave one over ten times higher in 1 (2%), by 300,000 times, and over ten times lower in 2.", "DFT refines only the potential's lowest saddle for a stage, unless that fails. "], "molecules": {"WOF4": {"spin": "singlet", "reacting_bonds": ["W–F 1.85 Å, order 1.02"], "charges_e": ["W +1.01"], "dipole_D": 0.39, "symmetry_number": 4}, "HCOOH": {"spin": "singlet", "reacting_bonds": ["H–O 0.97 Å, order 0.95"], "dipole_D": 1.52, "symmetry_number": 1}, "WO(HCOO)F3": {"spin": "singlet", "reacting_bonds": ["W–O 2.04 Å, order 0.73; summed over that group's 2 donor atoms, 1.05"], "charges_e": ["W +0.93"], "dipole_D": 2.39, "symmetry_number": 1}, "HF": {"spin": "singlet", "reacting_bonds": ["H–F 0.93 Å, order 0.97"], "dipole_D": 1.9, "symmetry_number": 1}}, "reaction_enthalpy_at_298_K_kJ_mol": {"ωB97M-V": 14.7, "PW6B95-D3(BJ)": 16.6, "PBE0-D3(BJ)": 19.9, "r²SCAN-D4": 21.0, "CCSD(T)": 4.1, "range": "16.9 kJ/mol, 111% of their mean size", "signs": "agree"}, "of_which_zero_point_kJ_mol": -6.4, "reaction_entropy_at_298_K_J_mol_K": -24.3, "ωB97M-V_reaction_free_energy_at_1_bar_kJ_mol": {"100 °C": 23.7, "200 °C": 25.8, "300 °C": 27.7, "400 °C": 29.5}, "paths": [{"whole_spin": "singlet", "tries": 64, "path": "The lowest found. A lower one may exist.", "stages": [{"no_barrier": "On the potential the free products can fall together into the reactants' complex with no barrier. ωB97X-D3(BJ) single points at 19 places on that approach, from +1 to -82 kJ/mol over those molecules in their lowest spins, show none over 4 kJ/mol, though one between two of them wouldn't show, and that functional and basis tend to bind more than ωB97M-V does."}], "lowest_complexes_found": [{"what": "the reactants' complex", "enthalpy_over_the_free_reactants_at_298_K_kJ_mol": {"ωB97M-V": -88.1, "PW6B95-D3(BJ)": -82.0, "PBE0-D3(BJ)": -81.7, "r²SCAN-D4": -86.6, "range": "6.4 kJ/mol, 8% of their mean size", "signs": "agree"}, "entropy_at_298_K_J_mol_K": -159.9, "parting": ["W–F 1.92 Å, order 0.81", "H–O 0.99 Å, order 0.91"], "forming": ["W–O 2.34 Å, order 0.27", "H–F 1.72 Å, order 0.07"], "charge_on_the_first_reactants_atoms_e": -0.16}]}], "rates": {"no_saddle": "The methods enter only by the reaction's free energy, so their agreement says nothing of the rate's error.", "°C": [100, 200, 300, 400], "log10_rate_constant_cm3_per_molecule_and_s": {"ωB97M-V": [-12.6, -12.1, -11.7, -11.5], "PW6B95-D3(BJ)": [-12.9, -12.3, -11.9, -11.6], "PBE0-D3(BJ)": [-13.3, -12.7, -12.2, -11.9], "r²SCAN-D4": [-13.5, -12.8, -12.3, -11.9], "CCSD(T)": [-11.1, -10.9, -10.8, -10.6], "range": [2.4, 1.9, 1.5, 1.3]}, "ωB97M-V_log10_chance_per_collision": [-3.2, -2.7, -2.4, -2.1], "ωB97M-V_limited_at_300_°C_by": "the products' parting, so this is only a ceiling, and the need to line up can make the real rate far lower"}, "run_times": ["search over shapes, conformers and spins, with the learned potential OrbMol-v2, 4 runs (2 to 9 atoms): 12 to 45 s each on 4 vCPUs (AMD EPYC).", "ωB97X-D3(BJ) relaxations and vibrations, and single points in four functionals, in PySCF, 2 runs (6 to 9 atoms): 185 to 729 s each on 8 vCPUs (AMD EPYC).", "ωB97X-D3(BJ) relaxations and vibrations, and single points in four functionals, in PySCF, 2 runs (2 to 5 atoms): 10 to 63 s each on 4 vCPUs (AMD EPYC).", "search for a reaction's path, with the learned potential OrbMol-v2 (11 atoms): 237 s on 16 vCPUs (AMD EPYC).", "ωB97X-D3(BJ) single points along a path, in PySCF (11 atoms): 377 s on 8 vCPUs (Intel Xeon).", "ωB97X-D3(BJ) relaxation of a complex, its vibrations, and single points in four functionals, in PySCF (11 atoms): 892 s on 8 vCPUs (AMD EPYC).", "CCSD(T) in a triple-zeta basis, and MP2 in that and a quadruple-zeta one, in PySCF (6 atoms): 486 s on 8 vCPUs (AMD EPYC).", "CCSD(T) in a triple-zeta basis, and MP2 in that and a quadruple-zeta one, in PySCF, 2 runs (2 to 5 atoms): 4 to 26 s each on 4 vCPUs (AMD EPYC).", "CCSD(T) in a triple-zeta basis, and MP2 in that and a quadruple-zeta one, in PySCF (9 atoms): 1,613 s on 16 vCPUs (AMD EPYC)."]}